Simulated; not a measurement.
{"formula": "Ac4TiO4Se4", "space_group": "C2/m", "property": "orbital make-up of the electronic states", "method": {"name": "r²SCAN, with Löwdin's projections of the states", "program": "our DFT code", "known_error": "In our tests on 61 crystals, our DFT code and VASP agreed within 0.05 eV on a centre and 1 point on a share nine times in ten, but another choice of orbitals often changes a share by 10 to 60% of itself, and typically moves a centre by 0.1 eV, or by 0.3 for an early metal's d and 0.7 for a metal's p."}, "notes": ["Our DFT code projects the states on free atoms' orbitals, made orthogonal by Löwdin's method, and our own script averages over energy, so counts and shares are approximate.", "A shell's centre is the mean energy of the middle 80% of its filled states, over all its element's atoms, and its marks are the means around their 10% and 90% points. Its count includes its share of the bonds, so a formally empty shell has one too.", "What a shell has below the lowest energy that is counted, as in the 2s bands of N, O and F, is left out, so its count can be short.", "Energies are from the valence-band top, and states are counted down to −12 eV. A shell may have gaps between its marks, so its centre is a mean and needn't be a level. Weight in a distant band can pull a mark far out, and the centre too.", "The shares of the highest filled and the lowest empty state are means over any states that are degenerate with them. Those within 0.3 eV can differ, since a flatter band nearby can outweigh that state.", "The rest of the states lies in shells that aren't named, such as most elements' outer s, or in no orbital, as between the atoms. Most metals' empty p shells aren't projected on, so their neighbours' counts and shares take in part of that weight.", "The d shell of Ac is wide enough to take in part of the neighbours' states, so its weight in the filled states can be too high.", "The f shell of Ac is empty in the free atom, so its count is mixed in from other states, and its weight in the filled states depends much on the projection.", "These states are calculated without spin–orbit coupling, which would split Se 4p."], "structure": {"cell": {"a": 17.13, "b": 4.043, "c": 10.285, "beta": 118.02}, "sites": [["Ac", "4i", 0.2251, 0, 0.3195], ["Ac", "4i", 0.4771, 0, 0.6744], ["Ti", "2a", 0, 0, 0], ["O", "4i", 0.0483, 0, 0.2067], ["O", "4i", 0.3179, 0, 0.5916], ["Se", "4i", 0.1147, 0, 0.6269], ["Se", "4i", 0.3898, 0, 0.9807]], "relaxed_in": "r²SCAN", "starting_structure": "a guess, made by putting other elements into another crystal's structure, and relaxing or resizing it with learned potentials"}, "values": {"filled_shells": {"Ac 6d": {"electrons_per_atom": 1.3, "centre_eV": -2.76, "lower_mark_eV": -7.7, "upper_mark_eV": -0.9}, "Ac 5f": {"electrons_per_atom": 0.5, "centre_eV": -2.24, "lower_mark_eV": -7.4, "upper_mark_eV": -0.6}, "Ti 3d": {"electrons_per_atom": 2.2, "centre_eV": -3.1, "lower_mark_eV": -5.1, "upper_mark_eV": -1.3}, "O 2p": {"electrons_per_atom": 4.6, "centre_eV": -3.04, "lower_mark_eV": -4.3, "upper_mark_eV": -1.5}, "Se 4p": {"electrons_per_atom": 4.6, "centre_eV": -1.37, "lower_mark_eV": -3.0, "upper_mark_eV": -0.3}}, "shares_within_0.3_eV_of_the_valence_band_top_percent": {"Se 4p": 79, "Ac 6d": 6, "O 2p": 5, "Ac 5f": 5, "Ti 3d": 1, "the rest": 3}, "shares_within_0.3_eV_of_the_conduction_band_bottom_percent": {"Ti 3d": 80, "Se 4p": 10, "Ac 6d": 2, "Ac 5f": 2, "O 2p": 1, "the rest": 5}, "shares_of_the_highest_filled_state_percent": {"Se 4p": 84, "O 2p": 6, "Ac 5f": 4, "Ac 6d": 3, "the rest": 2}, "shares_of_the_lowest_empty_state_percent": {"Ti 3d": 84, "Se 4p": 5, "Ac 6d": 3, "Ac 5f": 2, "O 2p": 1, "the rest": 6}}, "ground_state": {"method": "r²SCAN", "program": "our DFT code", "energy_above_hull_meV_per_atom": 41, "magnetic_order": "none"}, "notes_on_the_results": {"notes": ["The remaining notes are on the crystal's structure and ground state.", "At its size, the gap in r²SCAN is typically 20 to 40% too narrow, by our tests, and can be under half the real one."]}, "run_times": {"this_property": ["Our DFT code, r²SCAN single point with density of states (13 atoms, 8×8×8 k-mesh, 15×15×15 k-mesh for the density of states): 7.0 min on 16 vCPUs (AMD EPYC)."]}}